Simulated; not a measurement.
{"material": "R-3m GeSb₂Te₄(0001) on F-43m AlSb(111)B", "family": "junctions of semiconductors and insulators", "design": {"substrate": "AlSb", "film": "GeSb2Te4", "fit": 1}, "method": "One abrupt interface between two stoichiometric slabs in vacuum, at 0 K, with the film strained to the substrate. Indices are on the axes of each space group's standard setting. Each crystal was relaxed beforehand in r²SCAN+rVV10 in VASP. The learned potential PET-MAD ranked its faces and endings, and with D3 chose the arrangement, and but for magnetic metals and some other magnets set the film's thinning and inner displacements and each slab's far face, which DFT holds as they are. r²SCAN+rVV10 in our DFT code (PAW, 480 eV, dipole correction) relaxed up to 6 Å on each side of the interface, and the same atoms of each slab alone, for up to three pairs of endings. The values are those of the pair with the highest work of separation less the cost of its two cuts, which is the potential's less what the bare slabs gain in DFT. Band edges are those of the unstrained bulk crystals in HSE06, plus any spin–orbit shift, lined up by the atoms' potentials in each slab's middle, and followed to the interface along any field there. The spin–orbit shifts of GeSb₂Te₄ are HSE06's own, on that build. They're how far the whole zone's edges move, against the mean potential, when the coupling is turned on. The spin–orbit shifts of AlSb are from r²SCAN in VASP.", "check_against_measurements": {"summary": "The valence offsets were compared with published measurements on 103 pairs, whatever face was measured, and the conduction offsets on 40, many of them derived from measured gaps. They were 0.91 and 0.93 eV off (root mean square). Half of the valence offsets were within 0.38 eV, but 19 missed by over 1 eV, and the worst by 3.9 eV. Sorted afterwards, those with a face that is said to be made neutral by a partly filled plane, or with a warning of a field, did no better than predicting no change, and those with a gap of over 6 eV were about 1.2 eV off. The work and the dipole are unchecked. About a fifth of the library was added after this comparison: most of its magnets, ordered alloys and semimetals, every crystal of over 24 atoms, and those with Pr, Nd or a noble gas.", "properties": {"valence offset": {"bar": "missed, with a mean error in a change of 0.92 eV, against a bar of 0.35 and 1.76 for predicting no change", "least_change_taken_as_resolved": "0.95 eV"}, "conduction offset": {"bar": "missed, with a mean error in a change of 0.70 eV, against a bar of 0.35 and 1.42 for predicting no change", "least_change_taken_as_resolved": "0.95 eV"}}}, "known_limit": "Our DFT code often warns that a k-mesh, which is shifted off Γ, lacks the crystal's symmetry. For 107 bulk crystals with that warning, the HSE06 gaps were within 0.1 eV of VASP's. Its effect on the slabs is untested.", "warnings": ["GeSb₂Te₄ is a small ordered cell, which stands for a crystal whose mixed atoms are usually disordered. Its gap and band edges may differ from a random one's by a few tenths of an eV.", "Nothing tests how far the two crystals would react in time, or whether this interface could be grown. Other faces, endings or oxygen contents can give very different values."], "caution": "Some of these results are doubtful; see the notes after them.", "substrate": {"formula": "AlSb", "space_group": "F-43m", "lattice_lengths_A": [6.165, 6.165, 6.165], "face": "(111)B", "cells_in_the_ending": 4, "outer_planes_before_relaxing": "Al, Sb₄ at 2.7 Å", "on_the_relaxed_bare_face": "each element's outermost atom lies at a depth of 0.0 Å for Al and 0.8 Å for Sb", "hse06_gap_eV": 1.55, "r2scan_rvv10_gap_without_spin_orbit_coupling_eV": 1.45, "spin_orbit_coupling_included": true, "bare_ionisation_energy_eV": 4.82, "bare_electron_affinity_eV": 3.27}, "film": {"formula": "GeSb2Te4", "space_group": "R-3m", "lattice_lengths_A": [4.26, 4.26, 41.25], "face": "(0001)", "cells_in_the_ending": 1, "outer_planes_before_relaxing": "Te, Sb at 1.7 Å", "on_the_relaxed_bare_face": "each element's outermost atom lies at a depth of 0.0 Å for Te, 1.7 Å for Sb and 5.3 Å for Ge", "note": "The lattice lengths are the unstrained crystal's, and the bare levels the strained film's.", "hse06_gap_eV": 0.12, "r2scan_rvv10_gap_without_spin_orbit_coupling_eV": 0.31, "spin_orbit_coupling_included": true, "bare_ionisation_energy_eV": 4.71, "bare_electron_affinity_eV": 4.58}, "fit": "4 cells of GeSb₂Te₄(0001) on 4 of AlSb(111)B, with [11-20] along [10-1], in 65.8 Å² and 112 atoms; the film is strained by +2.3% and +2.3% in the plane and −2.7% along its normal", "values": {"valence_offset_eV": -0.18, "conduction_offset_eV": -1.61, "work_of_separation_J_per_m2": 0.46, "shortest_distance_across_A": 2.68, "interface_dipole_eV": -0.3, "alignment": "a broken gap (type III), with the lower conduction edge in GeSb₂Te₄ and the higher valence edge in AlSb"}, "standard_errors": {}, "definitions": {"valence_offset_eV": "The film's valence edge less the substrate's.", "conduction_offset_eV": "The film's conduction edge less the substrate's.", "work_of_separation_J_per_m2": "The energy to part the interface into two relaxed slabs, with the film still strained.", "shortest_distance_across_A": "The shortest distance between an atom of the substrate and one of the film.", "interface_dipole_eV": "How far joining raises the film's levels against the substrate's, from where a common vacuum level puts them."}, "search": ["the learned potential PET-MAD, with D3's dispersion, relaxed 32 placings of 2 pairs of endings, and has a work of separation of 0.53 J/m² for this one", "AlSb(111)B is made neutral by a partly filled outer plane, and ends, before relaxing and in 4 cells of its face, in Al, Sb₄ at 2.7 Å", "GeSb₂Te₄ ends, before relaxing and in one cell of its face, in Te, Sb at 1.7 Å"], "other_endings": ["in the same DFT with AlSb ending in Sb₃, Al₄ at 0.9 Å, which ranks 0.28 J/m² behind: valence offset +0.61 eV, conduction offset −0.82 eV, dipole −0.27 eV and work of separation 0.31 J/m², with a bare ionisation energy of 5.58 eV for AlSb and Te–Sb nearest across (its joined cell's furthest atom, of Al, moved 0.79 Å; less sure, for states deep in a bare slab's gap)"], "bonding": "shortest distance across 2.68 Å (Te–Al, the film's atom first); contacts within 1.17 times their covalent radii and 0.7 Å of both atoms' shortest: Te–Al 4.6 per nm² at 2.68 Å", "structure": {"cell_A": [[8.719, 0.0, 0.0], [4.359, 7.551, 0.0], [0.0, 0.0, 64.0]], "symbols": "Al Al Al Sb Sb Sb Sb Al Al Al Al Sb Sb Sb Sb Al Al Al Al Sb Sb Sb Sb Al Al Al Al Sb Sb Sb Sb Al Al Al Al Sb Sb Sb Sb Al Al Al Al Sb Sb Sb Sb Al Al Al Al Sb Sb Sb Sb Al Te Sb Te Ge Te Sb Te Te Sb Te Ge Te Sb Te Te Sb Te Ge Te Sb Te Te Sb Te Ge Te Sb Te Te Sb Te Ge Te Sb Te Te Sb Te Ge Te Sb Te Te Sb Te Ge Te Sb Te Te Sb Te Ge Te Sb Te", "substrate_atoms": 56, "positions_from_the_learned_potential_A": [[10.74, 6.19, 7.79], [8.72, 2.7, 7.78], [6.7, 6.19, 7.78], [4.36, 7.54, 7.88], [2.45, 3.62, 7.74], [4.37, 0.29, 7.74], [6.29, 3.62, 7.74], [0.01, 0.01, 10.58], [2.19, 3.78, 10.43], [4.37, 0.0, 10.43], [6.55, 3.78, 10.43], [2.21, 1.27, 11.39], [4.37, 5.02, 11.39], [6.53, 1.27, 11.39], [8.73, 5.04, 11.37], [2.18, 1.26, 14.05], [4.36, 5.03, 14.05], [6.54, 1.26, 14.05], [8.72, 5.03, 14.05], [4.36, 2.52, 14.94], [6.54, 6.29, 14.94], [8.72, 2.52, 14.94], [10.9, 6.29, 14.94], [4.36, 2.52, 17.61], [6.54, 6.29, 17.61], [8.72, 2.52, 17.61], [10.9, 6.29, 17.61], [6.54, 3.78, 18.5], [8.72, 7.55, 18.5], [10.9, 3.78, 18.5], [0.0, 0.0, 18.5], [6.54, 3.78, 21.17], [8.72, 7.55, 21.17], [10.9, 3.78, 21.17], [0.0, 0.0, 21.17], [8.72, 5.03, 22.06], [6.54, 1.26, 22.06], [4.36, 5.03, 22.06], [2.18, 1.26, 22.06], [8.72, 5.03, 24.72], [6.54, 1.26, 24.72], [4.36, 5.03, 24.72], [2.18, 1.26, 24.72], [10.9, 6.29, 25.65], [8.74, 2.51, 25.6], [6.54, 6.31, 25.6], [4.34, 2.51, 25.6], [10.89, 6.29, 28.36], [8.84, 2.44, 28.28], [6.53, 6.45, 28.28], [4.22, 2.44, 28.29], [13.06, 7.54, 29.36], [10.89, 3.79, 29.36], [8.72, 7.55, 29.36], [6.53, 3.78, 28.68], [6.54, 3.79, 31.22], [4.36, 2.53, 56.26], [2.19, 1.28, 54.6], [10.9, 3.79, 52.63], [4.36, 2.54, 51.0], [2.18, 1.27, 49.34], [4.36, 0.01, 47.38], [4.36, 2.53, 45.73], [2.18, 1.28, 42.9], [10.9, 3.8, 41.25], [4.36, 2.53, 39.29], [2.18, 1.28, 37.63], [8.78, 7.53, 35.93], [4.35, 2.53, 33.92], [2.18, 1.28, 32.23], [8.72, 2.53, 56.26], [6.54, 1.28, 54.6], [6.54, 3.79, 52.63], [8.72, 2.54, 51.0], [6.54, 1.27, 49.34], [8.72, 0.01, 47.38], [8.72, 2.53, 45.73], [6.54, 1.28, 42.9], [6.54, 3.8, 41.25], [8.72, 2.53, 39.29], [6.54, 1.28, 37.63], [13.02, 7.54, 35.94], [8.74, 2.53, 33.92], [6.54, 1.33, 32.25], [6.54, 6.31, 56.26], [4.36, 5.05, 54.6], [8.72, 0.02, 52.63], [6.54, 6.31, 51.0], [4.36, 5.05, 49.34], [6.54, 3.79, 47.38], [6.54, 6.3, 45.73], [4.36, 5.05, 42.9], [8.72, 0.02, 41.25], [6.54, 6.31, 39.29], [4.36, 5.05, 37.63], [6.54, 3.79, 35.99], [6.54, 6.33, 33.92], [4.41, 5.03, 32.24], [10.9, 6.31, 56.26], [8.72, 5.05, 54.6], [4.36, 0.02, 52.63], [10.9, 6.31, 51.0], [8.72, 5.05, 49.34], [10.9, 3.79, 47.38], [10.9, 6.3, 45.73], [8.72, 5.05, 42.9], [4.36, 0.02, 41.25], [10.9, 6.31, 39.29], [8.72, 5.05, 37.63], [10.9, 3.86, 35.94], [10.9, 6.31, 34.36], [8.67, 5.03, 32.24]], "relaxed_positions_A": [[10.74, 6.19, 7.79], [8.72, 2.7, 7.78], [6.7, 6.19, 7.78], [4.36, 7.54, 7.88], [2.45, 3.62, 7.74], [4.37, 0.29, 7.74], [6.29, 3.62, 7.74], [0.01, 0.01, 10.58], [2.19, 3.78, 10.43], [4.37, 0.0, 10.43], [6.55, 3.78, 10.43], [2.21, 1.27, 11.39], [4.37, 5.02, 11.39], [6.53, 1.27, 11.39], [8.73, 5.04, 11.37], [2.18, 1.26, 14.05], [4.36, 5.03, 14.05], [6.54, 1.26, 14.05], [8.72, 5.03, 14.05], [4.36, 2.52, 14.94], [6.54, 6.29, 14.94], [8.72, 2.52, 14.94], [10.9, 6.29, 14.94], [4.36, 2.52, 17.61], [6.54, 6.29, 17.61], [8.72, 2.52, 17.61], [10.9, 6.29, 17.61], [6.54, 3.78, 18.5], [8.72, 7.55, 18.5], [10.9, 3.78, 18.5], [0.0, 0.0, 18.5], [6.54, 3.78, 21.17], [8.72, 7.55, 21.17], [10.9, 3.78, 21.17], [0.0, 0.0, 21.17], [8.72, 5.03, 22.06], [6.54, 1.26, 22.06], [4.36, 5.03, 22.06], [2.18, 1.26, 22.06], [8.72, 5.03, 24.72], [6.54, 1.26, 24.72], [4.36, 5.03, 24.72], [2.18, 1.26, 24.72], [10.9, 6.29, 25.65], [8.74, 2.51, 25.6], [6.54, 6.31, 25.6], [4.34, 2.51, 25.6], [10.9, 6.3, 28.36], [8.85, 2.45, 28.29], [6.54, 6.45, 28.28], [4.23, 2.44, 28.28], [13.07, 7.55, 29.38], [10.9, 3.79, 29.36], [8.73, 7.55, 29.36], [6.54, 3.78, 28.67], [6.53, 3.78, 31.22], [4.35, 2.53, 56.19], [2.18, 1.27, 54.53], [10.89, 3.79, 52.56], [4.35, 2.53, 50.93], [2.17, 1.27, 49.27], [4.35, 0.01, 47.31], [4.35, 2.52, 45.66], [2.17, 1.27, 42.83], [10.89, 3.79, 41.18], [4.35, 2.53, 39.22], [2.17, 1.27, 37.56], [8.74, 7.57, 35.89], [4.35, 2.53, 33.84], [2.17, 1.27, 32.1], [8.71, 2.53, 56.19], [6.54, 1.27, 54.53], [6.53, 3.79, 52.56], [8.71, 2.53, 50.93], [6.53, 1.27, 49.27], [8.71, 0.01, 47.31], [8.71, 2.52, 45.66], [6.53, 1.27, 42.83], [6.53, 3.79, 41.18], [8.71, 2.53, 39.22], [6.53, 1.27, 37.56], [13.06, 7.55, 35.9], [8.76, 2.52, 33.82], [6.53, 1.28, 32.17], [6.53, 6.3, 56.19], [4.36, 5.05, 54.53], [8.71, 0.01, 52.56], [6.53, 6.31, 50.93], [4.35, 5.04, 49.27], [6.53, 3.79, 47.31], [6.53, 6.3, 45.66], [4.35, 5.05, 42.83], [8.71, 0.02, 41.18], [6.53, 6.3, 39.22], [4.35, 5.05, 37.56], [6.54, 3.79, 35.95], [6.55, 6.35, 33.81], [4.36, 5.04, 32.17], [10.89, 6.3, 56.19], [8.72, 5.05, 54.53], [4.35, 0.01, 52.56], [10.89, 6.31, 50.93], [8.71, 5.04, 49.27], [10.89, 3.79, 47.31], [10.89, 6.3, 45.66], [8.71, 5.05, 42.83], [4.35, 0.02, 41.18], [10.89, 6.3, 39.22], [8.71, 5.05, 37.56], [10.92, 3.8, 35.89], [10.89, 6.31, 34.4], [8.7, 5.04, 32.16]], "largest_force_eV_per_A": 0.044}, "notes_on_the_results": {"warnings": ["Alone, the slab of AlSb has states deep in its gap, as a face that isn't fully reconstructed does. Its bare levels, the dipole and the work may therefore be far from a real surface's, and so may the line-up where the crystals hardly bond.", "Spin–orbit coupling may close or invert GeSb₂Te₄'s gap, so its edges may be out by a few tenths of an eV.", "The gap is broken only by edges that were corrected afterwards, with no charge allowed to follow.", "Alone, the slab of AlSb has rearranged, moving an atom of Al by 3.0 Å. Its bare levels are that slab's, and the work is measured against it.", "The comparison with measurements had no search of the whole zone, and took every spin–orbit shift from r²SCAN, so it doesn't test how the edges of GeSb₂Te₄ are found here."]}, "run_times": ["structure search with the learned potential PET-MAD and D3 (112 atoms): 324 s on 16 vCPUs (AMD EPYC).", "r²SCAN+rVV10 potentials and edges of a bulk crystal in our DFT code, 2 runs (2 to 7 atoms): 8 to 18 s each on 16 vCPUs (AMD EPYC, Intel Xeon).", "HSE06 band edges of a bulk crystal in our DFT code, 2 runs (2 to 7 atoms): 15 to 31 s each on 16 vCPUs (AMD EPYC).", "r²SCAN+rVV10 relaxation of a slab in our DFT code, 5 runs (56 to 112 atoms): 33 to 401 s each on 16 vCPUs (AMD EPYC).", "r²SCAN+rVV10 single point of a slab in our DFT code, 5 runs (56 to 112 atoms): 50 to 345 s each on 16 vCPUs (AMD EPYC).", "HSE06 band edges of AlSb, at listed points and over the zone, in our DFT code (2 atoms): 10 s on 16 vCPUs (AMD EPYC).", "HSE06 band edges of GeSb₂Te₄, at listed points and over the zone, in our DFT code (7 atoms): 35 s on 16 vCPUs (Intel Xeon).", "HSE06 band edges of GeSb₂Te₄ over the zone, without and with spin–orbit coupling, each started from r²SCAN, in our DFT code (7 atoms): 131 s on 16 vCPUs (Intel Xeon)."]}